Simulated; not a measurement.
{"series": "Pairs of In on a site of Zn with a defect on a site of Zn in wurtzite ZnO, at the charge 0", "what_changes": "the partner", "about": "These values are gathered from the members' own records, and the series may have further members that aren't given here. A pair of members is compared in the methods that have both. The methods disagree on it if two put it in opposite orders, each by more than any stated margin, and it's otherwise too close to tell if one is within that margin. Signs are counted likewise. A percentage is null where the mean size is within the margin. Agreement between methods doesn't show that they're right.", "quantities": [{"quantity": "the relaxation volume, in Å³", "methods_and_checks": ["Plane-wave PAW DFT, from supercells' stresses, with each method on its own lattice. Against measurements, and as a share of their mean size, HSE06 missed the volumes of 12 dopants in Si, Ge, GaAs and diamond by 20% on average, the pressure shifts of 16 levels in Si, Ge, GaAs and InP by 19%, and the traceless dipoles of 6 defects in Si and diamond by 26%, with every clear sign right. Most of those levels' shifts are largely the band's own. No other host was checked, and so no oxide or nitride."], "members": [{"member": "Ag on a site of Zn", "HSE06": 14.9, "DD-r²SCAN": 14.4, "r²SCAN": 14.6}, {"member": "Cu on a site of Zn", "HSE06": 8.4, "DD-r²SCAN": 7.7, "HSEsol": 7.5}, {"member": "Li on a site of Zn", "HSE06": 3.4, "DD-r²SCAN": 3.2, "r²SCAN": 3.4}, {"member": "Na on a site of Zn", "HSE06": 11.8, "DD-r²SCAN": 11.2, "r²SCAN": 11.6}, {"member": "a vacancy of Zn", "HSE06": 7.8, "DD-r²SCAN": 6.4, "HSEsol": 6.2}], "agreement": {"margin": 0.7, "all methods": {"on_each_member's_sign": {"agree": 5, "disagree": 0}, "on_each_pair's_order": {"agree": 9, "disagree": 0, "too_close_to_tell": 1}}, "DD-r²SCAN against HSE06": {"on_each_member's_sign": {"agree": 5, "disagree": 0}, "on_each_pair's_order": {"agree": 9, "disagree": 0, "too_close_to_tell": 1}, "mean_difference": -0.68, "mean_absolute_difference_as_percent_of_the_mean_size": 7.3, "mean_absolute_difference_in_changes_between_members_as_percent_of_their_mean_size": 9.6}, "r²SCAN against HSE06": {"on_each_member's_sign": {"agree": 3, "disagree": 0}, "on_each_pair's_order": {"agree": 3, "disagree": 0}, "mean_difference": -0.167, "mean_absolute_difference_as_percent_of_the_mean_size": 1.7, "mean_absolute_difference_in_changes_between_members_as_percent_of_their_mean_size": 2.6}, "HSEsol against HSE06": {"on_each_member's_sign": {"agree": 2, "disagree": 0}, "on_each_pair's_order": {"agree": 0, "disagree": 0, "too_close_to_tell": 1}, "mean_difference": -1.25, "mean_absolute_difference_as_percent_of_the_mean_size": 15.4, "mean_absolute_difference_in_changes_between_members_as_percent_of_their_mean_size": null}}}]}